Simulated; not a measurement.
{"formula": "Sc2Ir5Ge", "space_group": "Pbam", "property": "a calculation that gave no result", "of": {"calculation": "a search for hops corrected by DFT", "settings": {"ion": "Ir", "by": "interstitial", "directions": 3}}, "method": {"name": "a search for hops corrected by DFT, for the crystal as relaxed in r²SCAN", "program": "UPET 0.3.1, and the DFT code"}, "structure": {"cell": {"a": 5.474, "b": 10.911, "c": 4.029}, "sites": [["Sc", "4g", 0.1933, 0.1384, 0], ["Ir", "2b", 0, 0, 0.5], ["Ir", "4g", 0.1941, 0.3897, 0], ["Ir", "4h", 0.0559, 0.7545, 0.5], ["Ge", "2d", 0, 0.5, 0.5]], "relaxed_in": "r²SCAN", "starting_structure": "a guess, made by putting other elements into another crystal's structure, and relaxing or resizing it with learned potentials"}, "ground_state": {"method": "r²SCAN", "program": "dft", "energy_above_hull_meV_per_atom": 0, "magnetic_order": "none"}, "notes_on_the_results": {"notes": ["No barrier is given for interstitial Ir in all three directions, since DFT didn't settle the saddle in 10 steps from the learned potential's structure. The search ran in the learned potential PET-MAD, in a supercell of 64 atoms that repeats every 9.7 Å, with the crystal's lattice held. The interstitial is neutral, since the crystal is a metal. As the potential relaxes it in this supercell, without DFT, the interstitial is a pair of Ir atoms 2.31 Å apart that share one Ir2 site. Energies are counted from the interstitial's lowest form, and the potential's values, in the same supercell, are in brackets. Those values, all of the potential's other figures below and the lengths of the hops come from structures that the potential relaxed and DFT didn't. The hop calculated in r²SCAN is one in which 4 atoms move together, by 2.32, 2.27, 1.16 and 1.16 Å, with its saddle at 2.12 eV (1.48). DFT's steps broke off before they had settled the saddle at 2.12 eV, so that energy is only the last step's, and is no result. The potential's own energies, on structures that it relaxed and DFT didn't, give 1.48 eV in this supercell. DFT has no energy for the saddle that limits the path, so none of its figures counts as a value. In the supercell the potential has 0.60 eV for the saddle that limits its own easiest path, and on the same structures, with no atom moved, a second potential, PET-OMat, has 0.72 eV."]}, "run_times": {"this_calculation": ["The learned potential PET-MAD, relaxations and nudged elastic bands for an interstitial's hops, then single points of the smaller cell in PET-OMat (65 atoms, at least 5 paths, minima and saddles relaxed again with 257 atoms): 16 min on 16 vCPUs (AMD EPYC).", "The learned potential PET-MAD, finite-difference Hessian to precondition DFT's steps, 2 runs (65 atoms): 51 to 56 s each on 4 vCPUs (AMD EPYC).", "r²SCAN single point, 13 runs (65 atoms, 60 k-points): 1.8 to 6.5 min each on 16 vCPUs, summing to 47 min.", "Together these used 17 vCPU-hours."]}}